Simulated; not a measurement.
{"material": "I4/mmm WSi₂(101) on P6₃/mmc BaAgSb(0001)", "family": "metals on semiconductors and insulators", "design": {"substrate": "BaAgSb", "film": "WSi2", "fit": 1}, "method": "One abrupt interface between two stoichiometric slabs in vacuum, at 0 K, with the film strained to the substrate. Indices are on the axes of each space group's standard setting. Each crystal was relaxed beforehand in r²SCAN+rVV10 in VASP. The learned potential PET-MAD ranked its faces and endings, and with D3 chose the arrangement, and but for magnetic metals and some other magnets set the film's thinning and inner displacements and each slab's far face, which DFT holds as they are. r²SCAN+rVV10 in our DFT code (PAW, 480 eV, dipole correction) relaxed up to 6 Å on each side of the interface, and the same atoms of each slab alone, for up to three pairs of endings. The values are those of the pair with the highest work of separation less the cost of its two cuts, which is the potential's less what the bare slabs gain in DFT. Band edges are those of the unstrained bulk crystals in HSE06, plus any spin–orbit shift from r²SCAN in VASP, lined up by the atoms' potentials in each slab's middle, and followed to the interface along any field there.", "check_against_measurements": {"summary": "The barriers were compared with published measurements on 249 pairs, whatever face was measured and with a pair's two barriers related by its measured gap, and were 0.45 eV off for electrons and 0.53 for holes (root mean square), with the largest misses on wide gaps. Their differences between two substrates under one metal beat predicting none, though for electrons only narrowly without the gaps of over 5 eV, but those between two metals on one substrate didn't: they were 0.44 eV off against 0.38, though 70% of those measured at 0.2 eV or more had the right sign. The works were compared with those of 62 pairs, mostly from liquid drops on ceramics or glass and then raised by 28% (the median by which the solid metals' calculated surface energies exceed their liquids' measured surface tensions), and were 0.76 J/m² too high on average, most of all on nitrides, SiC and diamond, and their differences were worse than predicting none (1.04 against 0.54 J/m²). The dipole is unchecked. Where two metals' barriers were calculated to differ by 0.65 eV or more, the measured difference was typically a third of that, so a ranking of metals is the calculation's, and may not hold in real contacts. The 25 electron barriers that were calculated at 0.6 eV or less, with 1.5 eV or more for holes, were 0.5 eV too low on average. About a fifth of the library was added after this comparison: most of its magnets, ordered alloys and semimetals, every crystal of over 24 atoms, and those with Pr, Nd or a noble gas. Eleven electron barriers with those metals, seven of them Cr's, were then 0.77 eV off, or 0.43 without Cr on BN, which was 2.2 eV too low. Three more were stopped unfinished.", "properties": {"electron barrier": {"bar": "missed, with an error in a change of substrate of 0.63 eV, against a bar of 0.40 and 1.31 for predicting no change", "least_change_taken_as_resolved": "0.65 eV"}, "hole barrier": {"bar": "missed, with an error in a change of substrate of 0.80 eV, against a bar of 0.40 and 1.71 for predicting no change", "least_change_taken_as_resolved": "0.8 eV"}}, "failed": {"a barrier's change between two metals on one substrate": "an error of 0.44 eV, against a bar of 0.40 and 0.38 for predicting no change", "work of separation": "an error in a change of 1.04 J/m², against a bar of 0.45 and 0.54 for predicting no change"}}, "known_limit": "Against measurements of liquid metals on crystals with a gap, this method's works of separation did worse than predicting no change. They are those of ideal, clean faces, and can be many times the measured ones, above all on diamond, SiC and nitrides.", "warnings": ["Nothing tests how far the two crystals would react in time, or whether this interface could be grown. Other faces, endings or oxygen contents can give very different values."], "caution": "Some of these results are doubtful; see the notes after them.", "substrate": {"formula": "BaAgSb", "space_group": "P6_3/mmc", "lattice_lengths_A": [4.844, 4.844, 9.208], "face": "(0001)", "cells_in_the_ending": 2, "outer_planes_before_relaxing": "Ba, Ag₂Sb₂ at 2.3 Å", "on_the_relaxed_bare_face": "each element's outermost atom lies at a depth of 0.0 Å for Ba, 1.7 Å for Sb and 1.8 Å for Ag", "hse06_gap_eV": 0.35, "r2scan_rvv10_gap_without_spin_orbit_coupling_eV": 0.26, "spin_orbit_coupling_included": true, "bare_ionisation_energy_eV": 1.09, "bare_electron_affinity_eV": 0.74}, "film": {"formula": "WSi2", "space_group": "I4/mmm", "lattice_lengths_A": [3.204, 3.204, 7.795], "face": "(101)", "cells_in_the_ending": 1, "outer_planes_before_relaxing": "Si, W at 1.0 Å, Si at 2.0 Å, Si at 3.0 Å", "on_the_relaxed_bare_face": "each element's outermost atom lies at a depth of 0.0 Å for Si and 1.0 Å for W", "note": "The lattice lengths are the unstrained crystal's, and the bare levels the strained film's.", "bare_work_function_eV": 5.18}, "fit": "6 cells of WSi₂(101) on 4 of BaAgSb(0001), with [10-1] along [01-10], in 81.3 Å² and 132 atoms; the film is strained by +0.8% and −0.4% in the plane and +0.0% along its normal", "values": {"electron_barrier_eV": 0.82, "hole_barrier_eV": -0.47, "work_of_separation_J_per_m2": 0.89, "shortest_distance_across_A": 3.35, "interface_dipole_eV": 3.62}, "standard_errors": {"electron_barrier_eV": 0.47, "hole_barrier_eV": 0.47, "interface_dipole_eV": 0.47}, "definitions": {"electron_barrier_eV": "The substrate's conduction edge less the Fermi level.", "hole_barrier_eV": "The Fermi level less the substrate's valence edge.", "work_of_separation_J_per_m2": "The energy to part the interface into two relaxed slabs, with the film still strained.", "shortest_distance_across_A": "The shortest distance between an atom of the substrate and one of the film.", "interface_dipole_eV": "How far joining raises the film's levels against the substrate's, from where a common vacuum level puts them.", "standard_errors": "Rough allowances for tied endings, a field in a slab, charge in r²SCAN's bands or a semimetal's gap on the k-mesh. They aren't statistical, and leave out the method's own error."}, "search": ["the learned potential PET-MAD, with D3's dispersion, relaxed 32 placings, and has a work of separation of 0.97 J/m² for this one", "BaAgSb(0001) is made neutral by a partly filled outer plane, and ends, before relaxing and in 2 cells of its face, in Ba, Ag₂Sb₂ at 2.3 Å", "WSi₂ ends, before relaxing and in one cell of its face, in Si, W at 1.0 Å, Si at 2.0 Å, Si at 3.0 Å"], "other_endings": [], "bonding": "shortest distance across 3.35 Å (Si–Ba, the film's atom first); contacts within 1.17 times their covalent radii and 0.7 Å of both atoms' shortest: Si–Ba 7.4 per nm² at 3.35–3.66 Å, W–Ba 3.7 per nm² at 3.55–3.81 Å", "structure": {"cell_A": [[-7.266, -4.195, 0.0], [4.844, -8.39, 0.0], [0.0, 0.0, 50.4]], "symbols": "Ba Ag Sb Ag Sb Ba Ba Ag Sb Ag Sb Ba Ba Ag Sb Ag Sb Ba Ba Ag Sb Ag Sb Ba Ba Ag Sb Ag Sb Ba Ba Ag Sb Ag Sb Ba Ba Ag Sb Ag Sb Ba Ba Ag Sb Ag Sb Ba Ba Ag Sb Ag Sb Ba Ba Ag Sb Ag Sb Ba Si W Si Si W Si Si W Si Si W Si Si W Si Si W Si Si W Si Si W Si Si W Si Si W Si Si W Si Si W Si Si W Si Si W Si Si W Si Si W Si Si W Si Si W Si Si W Si Si W Si Si W Si Si W Si Si W Si Si W Si", "substrate_atoms": 60, "positions_from_the_learned_potential_A": [[2.3, -4.26, 7.4], [-0.05, -2.82, 9.47], [2.43, -9.78, 9.43], [-2.36, -6.95, 9.23], [-4.84, -5.59, 9.19], [-4.82, -8.38, 11.65], [-2.45, -4.21, 11.59], [-2.42, -1.4, 13.93], [-0.0, -2.8, 13.93], [-4.84, -5.59, 13.93], [-2.42, -6.99, 13.93], [2.42, -4.2, 16.24], [-2.42, -4.2, 16.24], [-0.0, -2.8, 18.54], [-2.42, -1.4, 18.54], [-2.42, -6.99, 18.54], [-4.84, -5.59, 18.54], [2.42, -4.2, 20.84], [-2.42, -4.2, 20.84], [-2.42, -1.4, 23.14], [-0.0, -2.8, 23.14], [-4.84, -5.59, 23.14], [-2.42, -6.99, 23.14], [2.38, -4.2, 25.54], [-2.4, -4.18, 25.5], [0.06, -2.76, 27.87], [2.42, -9.78, 27.78], [-2.46, -7.0, 27.69], [-4.82, -5.58, 27.71], [-2.37, -4.17, 29.99], [4.73, -8.46, 7.4], [2.38, -7.02, 9.47], [0.01, -5.59, 9.43], [0.06, -11.15, 9.23], [-2.42, -9.79, 9.19], [-2.4, -12.57, 11.65], [-0.03, -8.4, 11.59], [-0.0, -5.59, 13.93], [2.42, -6.99, 13.93], [-2.42, -9.79, 13.93], [-0.0, -11.19, 13.93], [0.0, 0.0, 16.24], [-0.0, -8.39, 16.24], [2.42, -6.99, 18.54], [-0.0, -5.59, 18.54], [-0.0, -11.19, 18.54], [-2.42, -9.79, 18.54], [0.0, 0.0, 20.84], [-0.0, -8.39, 20.84], [-0.0, -5.59, 23.14], [2.42, -6.99, 23.14], [-2.42, -9.79, 23.14], [-0.0, -11.19, 23.14], [-0.02, -0.04, 25.54], [0.04, -8.37, 25.48], [2.46, -6.97, 27.88], [0.0, -5.6, 27.78], [-4.87, -2.83, 27.7], [-2.42, -9.79, 27.53], [-0.17, -8.48, 29.87], [-2.68, -2.5, 43.0], [-0.57, -1.28, 42.07], [-1.3, -3.57, 41.18], [-3.67, -3.07, 40.18], [-1.59, -1.87, 39.16], [-2.33, -4.16, 38.2], [-0.26, -2.97, 37.2], [-2.62, -2.47, 36.24], [-0.54, -1.27, 35.21], [-1.3, -3.57, 34.2], [4.04, -7.95, 33.33], [-1.55, -1.79, 32.38], [-5.5, -6.0, 43.0], [-3.4, -4.78, 42.07], [-4.13, -7.07, 41.18], [0.77, -2.37, 40.18], [-4.42, -5.36, 39.16], [-5.16, -7.66, 38.2], [-3.09, -6.46, 37.21], [-5.45, -5.96, 36.24], [-3.36, -4.76, 35.21], [-4.12, -7.06, 34.23], [-3.65, -3.04, 33.32], [-4.38, -5.35, 32.4], [-1.06, -5.3, 43.0], [1.04, -4.08, 42.07], [0.31, -6.37, 41.18], [-2.06, -5.87, 40.18], [0.02, -4.66, 39.16], [-0.72, -6.96, 38.2], [1.35, -5.76, 37.2], [-1.01, -5.26, 36.24], [1.07, -4.05, 35.21], [0.32, -6.36, 34.25], [0.79, -2.36, 33.3], [0.12, -4.69, 32.38], [-3.89, -8.8, 43.0], [-1.78, -7.58, 42.07], [-2.51, -9.86, 41.18], [2.38, -5.17, 40.18], [-2.8, -8.16, 39.16], [-3.54, -10.45, 38.2], [-1.48, -9.26, 37.21], [-3.84, -8.76, 36.24], [-1.75, -7.55, 35.23], [-2.49, -9.85, 34.24], [-2.02, -5.86, 33.32], [-2.74, -8.13, 32.4], [0.55, -8.1, 43.0], [2.66, -6.88, 42.07], [1.93, -9.16, 41.18], [-0.44, -8.67, 40.18], [1.64, -7.46, 39.16], [0.9, -9.75, 38.2], [2.97, -8.56, 37.21], [0.61, -8.06, 36.25], [2.69, -6.85, 35.22], [1.94, -9.16, 34.25], [2.42, -5.15, 33.33], [1.72, -7.43, 32.44], [-2.27, -11.59, 43.0], [-0.17, -10.37, 42.07], [-5.74, -4.27, 41.18], [4.0, -7.97, 40.18], [-1.19, -10.96, 39.16], [-6.77, -4.86, 38.2], [-4.7, -3.67, 37.21], [-2.22, -11.56, 36.24], [-0.13, -10.36, 35.23], [-5.73, -4.27, 34.23], [-0.4, -8.64, 33.36], [-1.12, -10.93, 32.4]], "relaxed_positions_A": [[2.3, -4.26, 7.4], [-0.05, -2.82, 9.47], [2.43, -9.78, 9.43], [-2.36, -6.95, 9.23], [-4.84, -5.59, 9.19], [-4.82, -8.38, 11.65], [-2.45, -4.21, 11.59], [-2.42, -1.4, 13.93], [0.0, -2.8, 13.93], [-4.84, -5.59, 13.93], [-2.42, -6.99, 13.93], [2.42, -4.2, 16.24], [-2.42, -4.2, 16.24], [0.0, -2.8, 18.54], [-2.42, -1.4, 18.54], [-2.42, -6.99, 18.54], [-4.84, -5.59, 18.54], [2.42, -4.2, 20.84], [-2.42, -4.2, 20.84], [-2.42, -1.4, 23.14], [0.0, -2.8, 23.14], [-4.84, -5.59, 23.14], [-2.42, -6.99, 23.14], [2.4, -4.2, 25.48], [-2.41, -4.19, 25.43], [0.05, -2.77, 27.87], [2.43, -9.78, 27.75], [-2.44, -7.0, 27.7], [-4.84, -5.59, 27.74], [-2.39, -4.18, 29.98], [4.73, -8.46, 7.4], [2.38, -7.02, 9.47], [0.01, -5.59, 9.43], [0.06, -11.15, 9.23], [-2.42, -9.79, 9.19], [-2.4, -12.57, 11.65], [-0.03, -8.4, 11.59], [0.0, -5.59, 13.93], [2.42, -6.99, 13.93], [-2.42, -9.79, 13.93], [0.0, -11.19, 13.93], [0.0, 0.0, 16.24], [0.0, -8.39, 16.24], [2.42, -6.99, 18.54], [0.0, -5.59, 18.54], [0.0, -11.19, 18.54], [-2.42, -9.79, 18.54], [0.0, 0.0, 20.84], [0.0, -8.39, 20.84], [0.0, -5.59, 23.14], [2.42, -6.99, 23.14], [-2.42, -9.79, 23.14], [0.0, -11.19, 23.14], [-0.01, -0.02, 25.48], [0.02, -8.38, 25.42], [2.45, -6.97, 27.88], [0.01, -5.59, 27.75], [-4.86, -2.81, 27.71], [-2.44, -9.8, 27.64], [-0.13, -8.46, 29.89], [-2.68, -2.51, 43.06], [-0.57, -1.29, 42.13], [-1.3, -3.58, 41.24], [-3.67, -3.08, 40.24], [-1.59, -1.87, 39.21], [-2.33, -4.16, 38.25], [-0.26, -2.97, 37.25], [-2.62, -2.47, 36.3], [-0.54, -1.27, 35.26], [-1.3, -3.57, 34.23], [4.04, -7.94, 33.4], [-1.54, -1.8, 32.4], [-5.5, -6.0, 43.06], [-3.4, -4.79, 42.13], [-4.13, -7.07, 41.24], [0.77, -2.38, 40.24], [-4.42, -5.37, 39.21], [-5.16, -7.66, 38.25], [-3.09, -6.46, 37.25], [-5.45, -5.96, 36.3], [-3.37, -4.76, 35.25], [-4.12, -7.06, 34.25], [-3.64, -3.04, 33.38], [-4.38, -5.35, 32.43], [-1.06, -5.31, 43.06], [1.04, -4.09, 42.13], [0.31, -6.37, 41.24], [-2.06, -5.87, 40.24], [0.02, -4.67, 39.21], [-0.72, -6.96, 38.25], [1.35, -5.77, 37.25], [-1.01, -5.26, 36.3], [1.07, -4.06, 35.25], [0.32, -6.36, 34.26], [0.8, -2.36, 33.38], [0.11, -4.66, 32.4], [-3.89, -8.8, 43.06], [-1.78, -7.58, 42.13], [-2.51, -9.87, 41.24], [2.38, -5.18, 40.24], [-2.8, -8.16, 39.21], [-3.54, -10.46, 38.25], [-1.48, -9.26, 37.25], [-3.84, -8.76, 36.3], [-1.76, -7.55, 35.26], [-2.5, -9.85, 34.25], [-2.01, -5.86, 33.38], [-2.74, -8.12, 32.4], [0.55, -8.1, 43.06], [2.66, -6.88, 42.13], [1.93, -9.17, 41.24], [-0.44, -8.67, 40.24], [1.64, -7.47, 39.21], [0.9, -9.76, 38.25], [2.97, -8.57, 37.25], [0.61, -8.06, 36.31], [2.69, -6.86, 35.26], [1.94, -9.16, 34.27], [2.43, -5.15, 33.4], [1.72, -7.42, 32.47], [-2.27, -11.6, 43.06], [-0.17, -10.38, 42.13], [-5.74, -4.28, 41.24], [4.0, -7.97, 40.24], [-1.19, -10.96, 39.21], [-6.77, -4.86, 38.25], [-4.7, -3.67, 37.25], [-2.22, -11.56, 36.3], [-0.14, -10.36, 35.26], [-5.73, -4.26, 34.25], [-0.4, -8.64, 33.42], [-1.12, -10.93, 32.4]], "largest_force_eV_per_A": 0.025}, "notes_on_the_results": {"warnings": ["BaAgSb's bare levels, and so the dipole, are those of its partly filled plane, and may be far from a real surface's. So may the line-up, where the crystals hardly bond.", "The Fermi level has reached r²SCAN's own valence band, whose carriers hold it back, so the barriers are less sure. The edges are read just behind the relaxed atoms.", "A negative barrier's size isn't reliable, since the edges were corrected after the charge had settled, and the k-mesh misses the band's extremum. It means that there is little or no barrier, and that the other is about the gap."]}, "run_times": ["structure search with the learned potential PET-MAD and D3 (132 atoms): 134 s on 16 vCPUs (AMD EPYC).", "r²SCAN+rVV10 potentials and edges of a bulk crystal in our DFT code (6 atoms): 6 s on 16 vCPUs (AMD EPYC).", "HSE06 band edges of a bulk crystal in our DFT code (6 atoms): 11 s on 16 vCPUs (AMD EPYC).", "r²SCAN+rVV10 relaxation of a slab in our DFT code, 3 runs (60 to 132 atoms): 74 to 447 s each on 16 vCPUs (Intel Xeon).", "r²SCAN+rVV10 single point of a slab in our DFT code, 3 runs (60 to 132 atoms): 115 to 446 s each on 16 vCPUs (Intel Xeon)."]}